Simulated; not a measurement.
{"series": "Nb clusters on α-cristobalite SiO₂(101) with 4.9 single silanols per nm²", "what_changes": "the number of atoms", "about": "These values are gathered from the members' own records, and the series may have further members that aren't given here. A pair of members is compared in the methods that have both. The methods disagree on it if two put it in opposite orders, each by more than any stated margin, and it's otherwise too close to tell if one is within that margin. Signs are counted likewise. A percentage is null where the mean size is within the margin. Agreement between methods doesn't show that they're right.", "quantities": [{"quantity": "heaped less flat, for the whole cluster (positive if flat is lower), in eV", "methods_and_checks": ["Slab DFT in our DFT code, on the lowest flat and heaped clusters that a search with learned potentials and DFT found. Each semilocal method relaxed those, and any hybrid's or VASP's values are single points. A positive binding is a gain. One that breaks or much stretches a bond of the slab counts as reacted, and is used only where no other was found, or where most clusters react. A cluster is heaped if an atom sits on top of others, or stands over 1.2 Å above one and clearly further from the slab, so an upright one counts. Any other is called flat, and can be tilted, puckered or even three-dimensional. Either may be a saddle. This method missed our own marks against measurements. In r²SCAN+rVV10, dimers' binding on metals had a median error of 47% (0.09 eV; always guessing the measured median gives 34%), too strong in 6 of 14, with the right sign in 10 of 11 changes over 0.1 eV. Lone atoms' binding, nearly all on metals, had a median error of 26% (0.53 eV; always guessing the measured median gives 15%), too strong in 21 of 26, with the right sign in 48 of 62 changes over 0.1 eV. Whether the flat cluster of six is the lower gave the observed wetting in 50 of 59 pairs, and wrongly said 'wets' in 9 and 'does not wet' in 0, while guessing that metals alone are wetted gets 50. No nitride, silica or passivated face was among these. The search can miss a form's lowest cluster, and the slab, its mesh or a sheet's cell can be too small. A search of twice the effort from another seed, on 25 random pairs whose surface mostly stays intact, ended over 0.1 eV lower for 8 of 129 structures and as much higher for 1 (by at most 1.2 eV, or 11% of that one's binding against free atoms). It found 6 forms that the first hadn't, and missed 3. With a denser mesh (and a metal one layer thicker) or a wider sheet, the binding per atom of 12 clusters of four against free atoms moved by at most 0.09 eV (2%). Heaped less flat moved by at most 0.11 eV (10% of its mean size), but for one case whose new search missed the lowest heap, by 2.0 eV."], "members": [{"member": "2 atoms", "note": "A reacted structure lies 2.0 eV lower in r²SCAN+rVV10. Its own record lists doubts.", "r²SCAN+rVV10": 0.21, "rev-vdW-DF2": 0.18, "HSE06+D3(BJ)": 0.15}, {"member": "3 atoms", "note": "A reacted structure lies 4.2 eV lower in r²SCAN+rVV10. Its own record lists doubts.", "r²SCAN+rVV10": 0.72, "PBEsol": 0.79, "rev-vdW-DF2": 0.57}, {"member": "4 atoms", "note": "A reacted structure lies 2.4 eV lower in r²SCAN+rVV10. Its own record lists doubts.", "r²SCAN+rVV10": 0.54, "PBEsol": 0.49, "rev-vdW-DF2": 0.43, "HSE06+D3(BJ)": 0.65}, {"member": "5 atoms", "note": "Its flat form's atoms differ in height by 1.3 Å, so that form isn't a level layer. A reacted structure lies 4.1 eV lower in r²SCAN+rVV10. Its own record lists doubts.", "r²SCAN+rVV10": -1.78, "PBEsol": -1.67, "rev-vdW-DF2": -1.76}, {"member": "6 atoms", "note": "Its flat form's atoms differ in height by 1.1 Å, so that form isn't a level layer. A reacted structure lies 4.8 eV lower in r²SCAN+rVV10. Its own record lists doubts.", "r²SCAN+rVV10": -2.74, "PBEsol": -2.62, "rev-vdW-DF2": -2.59, "HSE06+D3(BJ)": -2.8}], "agreement": {"margin": 0.05, "all methods": {"on_each_member's_sign": {"agree": 5, "disagree": 0}, "on_each_pair's_order": {"agree": 10, "disagree": 0}}, "rev-vdW-DF2 against r²SCAN+rVV10": {"on_each_member's_sign": {"agree": 5, "disagree": 0}, "on_each_pair's_order": {"agree": 10, "disagree": 0}, "mean_difference": -0.024, "mean_absolute_difference_as_percent_of_the_mean_size": 7.7, "mean_absolute_difference_in_changes_between_members_as_percent_of_their_mean_size": 7.9}, "PBEsol against r²SCAN+rVV10": {"on_each_member's_sign": {"agree": 4, "disagree": 0}, "on_each_pair's_order": {"agree": 6, "disagree": 0}, "mean_difference": 0.0625, "mean_absolute_difference_as_percent_of_the_mean_size": 6.1, "mean_absolute_difference_in_changes_between_members_as_percent_of_their_mean_size": 4.3}, "HSE06+D3(BJ) against r²SCAN+rVV10": {"on_each_member's_sign": {"agree": 3, "disagree": 0}, "on_each_pair's_order": {"agree": 3, "disagree": 0}, "mean_difference": -0.00333, "mean_absolute_difference_as_percent_of_the_mean_size": 6.6, "mean_absolute_difference_in_changes_between_members_as_percent_of_their_mean_size": 5.2}}}, {"quantity": "binding of the last atom, against a lone adatom, in eV", "methods_and_checks": ["Slab DFT in our DFT code, on the lowest flat and heaped clusters that a search with learned potentials and DFT found. Each semilocal method relaxed those, and any hybrid's or VASP's values are single points. A positive binding is a gain. One that breaks or much stretches a bond of the slab counts as reacted, and is used only where no other was found, or where most clusters react. A cluster is heaped if an atom sits on top of others, or stands over 1.2 Å above one and clearly further from the slab, so an upright one counts. Any other is called flat, and can be tilted, puckered or even three-dimensional. Either may be a saddle. This method missed our own marks against measurements. In r²SCAN+rVV10, dimers' binding on metals had a median error of 47% (0.09 eV; always guessing the measured median gives 34%), too strong in 6 of 14, with the right sign in 10 of 11 changes over 0.1 eV. Lone atoms' binding, nearly all on metals, had a median error of 26% (0.53 eV; always guessing the measured median gives 15%), too strong in 21 of 26, with the right sign in 48 of 62 changes over 0.1 eV. Whether the flat cluster of six is the lower gave the observed wetting in 50 of 59 pairs, and wrongly said 'wets' in 9 and 'does not wet' in 0, while guessing that metals alone are wetted gets 50. No nitride, silica or passivated face was among these. The search can miss a form's lowest cluster, and the slab, its mesh or a sheet's cell can be too small. A search of twice the effort from another seed, on 25 random pairs whose surface mostly stays intact, ended over 0.1 eV lower for 8 of 129 structures and as much higher for 1 (by at most 1.2 eV, or 11% of that one's binding against free atoms). It found 6 forms that the first hadn't, and missed 3. With a denser mesh (and a metal one layer thicker) or a wider sheet, the binding per atom of 12 clusters of four against free atoms moved by at most 0.09 eV (2%). Heaped less flat moved by at most 0.11 eV (10% of its mean size), but for one case whose new search missed the lowest heap, by 2.0 eV."], "members": [{"member": "2 atoms", "note": "A reacted structure lies 2.0 eV lower in r²SCAN+rVV10. Its own record lists doubts.", "r²SCAN+rVV10": 3.24, "PBEsol": 4.9, "rev-vdW-DF2": 4.4, "HSE06+D3(BJ)": 2.98}, {"member": "3 atoms", "note": "A reacted structure lies 4.2 eV lower in r²SCAN+rVV10. Its own record lists doubts.", "r²SCAN+rVV10": 3.28, "PBEsol": 4.41, "rev-vdW-DF2": 4.15}, {"member": "4 atoms", "note": "A reacted structure lies 2.4 eV lower in r²SCAN+rVV10. Its own record lists doubts.", "r²SCAN+rVV10": 3.62, "PBEsol": 4.38, "rev-vdW-DF2": 4.19}, {"member": "5 atoms", "note": "Its flat form's atoms differ in height by 1.3 Å, so that form isn't a level layer. A reacted structure lies 4.1 eV lower in r²SCAN+rVV10. Its own record lists doubts.", "r²SCAN+rVV10": 4.38, "PBEsol": 5.36, "rev-vdW-DF2": 5.12}, {"member": "6 atoms", "note": "Its flat form's atoms differ in height by 1.1 Å, so that form isn't a level layer. A reacted structure lies 4.8 eV lower in r²SCAN+rVV10. Its own record lists doubts.", "r²SCAN+rVV10": 3.92, "PBEsol": 5.06, "rev-vdW-DF2": 4.68}], "agreement": {"margin": 0.05, "all methods": {"on_each_member's_sign": {"agree": 5, "disagree": 0}, "on_each_pair's_order": {"agree": 7, "disagree": 1, "too_close_to_tell": 2}}, "PBEsol against r²SCAN+rVV10": {"on_each_member's_sign": {"agree": 5, "disagree": 0}, "on_each_pair's_order": {"agree": 7, "disagree": 1, "too_close_to_tell": 2}, "mean_difference": 1.13, "mean_absolute_difference_as_percent_of_the_mean_size": 30.7, "mean_absolute_difference_in_changes_between_members_as_percent_of_their_mean_size": 67.1}, "rev-vdW-DF2 against r²SCAN+rVV10": {"on_each_member's_sign": {"agree": 5, "disagree": 0}, "on_each_pair's_order": {"agree": 7, "disagree": 1, "too_close_to_tell": 2}, "mean_difference": 0.82, "mean_absolute_difference_as_percent_of_the_mean_size": 22.2, "mean_absolute_difference_in_changes_between_members_as_percent_of_their_mean_size": 44.9}}}, {"quantity": "energy per atom over the bulk metal, in eV", "methods_and_checks": ["Slab DFT in our DFT code, on the lowest flat and heaped clusters that a search with learned potentials and DFT found. Each semilocal method relaxed those, and any hybrid's or VASP's values are single points. A positive binding is a gain. One that breaks or much stretches a bond of the slab counts as reacted, and is used only where no other was found, or where most clusters react. A cluster is heaped if an atom sits on top of others, or stands over 1.2 Å above one and clearly further from the slab, so an upright one counts. Any other is called flat, and can be tilted, puckered or even three-dimensional. Either may be a saddle. This method missed our own marks against measurements. In r²SCAN+rVV10, dimers' binding on metals had a median error of 47% (0.09 eV; always guessing the measured median gives 34%), too strong in 6 of 14, with the right sign in 10 of 11 changes over 0.1 eV. Lone atoms' binding, nearly all on metals, had a median error of 26% (0.53 eV; always guessing the measured median gives 15%), too strong in 21 of 26, with the right sign in 48 of 62 changes over 0.1 eV. Whether the flat cluster of six is the lower gave the observed wetting in 50 of 59 pairs, and wrongly said 'wets' in 9 and 'does not wet' in 0, while guessing that metals alone are wetted gets 50. No nitride, silica or passivated face was among these. The search can miss a form's lowest cluster, and the slab, its mesh or a sheet's cell can be too small. A search of twice the effort from another seed, on 25 random pairs whose surface mostly stays intact, ended over 0.1 eV lower for 8 of 129 structures and as much higher for 1 (by at most 1.2 eV, or 11% of that one's binding against free atoms). It found 6 forms that the first hadn't, and missed 3. With a denser mesh (and a metal one layer thicker) or a wider sheet, the binding per atom of 12 clusters of four against free atoms moved by at most 0.09 eV (2%). Heaped less flat moved by at most 0.11 eV (10% of its mean size), but for one case whose new search missed the lowest heap, by 2.0 eV."], "members": [{"member": "2 atoms", "note": "A reacted structure lies 2.0 eV lower in r²SCAN+rVV10. Its own record lists doubts.", "r²SCAN+rVV10": 4.1, "PBEsol": 4.21, "rev-vdW-DF2": 4.11}, {"member": "3 atoms", "note": "A reacted structure lies 4.2 eV lower in r²SCAN+rVV10. Its own record lists doubts.", "r²SCAN+rVV10": 3.55, "PBEsol": 3.56, "rev-vdW-DF2": 3.46}, {"member": "4 atoms", "note": "A reacted structure lies 2.4 eV lower in r²SCAN+rVV10. Its own record lists doubts.", "r²SCAN+rVV10": 3.18, "PBEsol": 3.24, "rev-vdW-DF2": 3.12}, {"member": "5 atoms", "note": "Its flat form's atoms differ in height by 1.3 Å, so that form isn't a level layer. A reacted structure lies 4.1 eV lower in r²SCAN+rVV10. Its own record lists doubts.", "r²SCAN+rVV10": 2.81, "PBEsol": 2.85, "rev-vdW-DF2": 2.73}, {"member": "6 atoms", "note": "Its flat form's atoms differ in height by 1.1 Å, so that form isn't a level layer. A reacted structure lies 4.8 eV lower in r²SCAN+rVV10. Its own record lists doubts.", "r²SCAN+rVV10": 2.65, "PBEsol": 2.64, "rev-vdW-DF2": 2.55}], "agreement": {"margin": 0.04, "all methods": {"on_each_member's_sign": {"agree": 5, "disagree": 0}, "on_each_pair's_order": {"agree": 10, "disagree": 0}}, "PBEsol against r²SCAN+rVV10": {"on_each_member's_sign": {"agree": 5, "disagree": 0}, "on_each_pair's_order": {"agree": 10, "disagree": 0}, "mean_difference": 0.042, "mean_absolute_difference_as_percent_of_the_mean_size": 1.4, "mean_absolute_difference_in_changes_between_members_as_percent_of_their_mean_size": 8.0}, "rev-vdW-DF2 against r²SCAN+rVV10": {"on_each_member's_sign": {"agree": 5, "disagree": 0}, "on_each_pair's_order": {"agree": 10, "disagree": 0}, "mean_difference": -0.064, "mean_absolute_difference_as_percent_of_the_mean_size": 2.1, "mean_absolute_difference_in_changes_between_members_as_percent_of_their_mean_size": 6.9}}}]}